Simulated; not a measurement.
{"property": "how strain changes a point defect's energies", "host": "diamond", "formula": "C", "defect": "Be on a site of C paired with Si on a site of C", "symbol": "Be_C–Si_C", "method": "Plane-wave PAW DFT, in a supercell of 256 sites with one k-point away from Γ, Gaussian smearing of 0.01 eV and no symmetry, at 0 K and without vibrations, dispersion or spin–orbit coupling. Each charge starts from its own lowest site, structure and spin, which a search of many sites, rebonded shapes and random moves had found in r²SCAN and HSE06, without strain and with an older build. Other low shapes or spins were tried again here, and any that came lower was taken. HSE06 relaxed the atoms to 0.005 eV/Å without strain, and to 0.01 at each strain of the series. DD-r²SCAN and r²SCAN each moved the atoms again, without strain. Each method has its own lattice and elastic constants, and its cutoff's middle is 390 eV in HSE06, 450 eV in DD-r²SCAN and 450 eV in r²SCAN. DD-r²SCAN is a dielectric-dependent global hybrid on r²SCAN, whose 17.3% of exact exchange is the inverse of r²SCAN's optical permittivity. G₀W₀ gives only the slope of the host's gap, on r²SCAN's orbitals and lattice and among 6×6×6 k-points. Each relaxed cell was searched for lower electronic states, with an open shell's net spin held. A strained one starts from the unstrained structure and magnetic order, so another form may come lower under strain. Dipoles come from the stress less the perfect supercell's, averaged over the defect's own symmetry. Charged formation energies have Kumagai and Oba's correction, with r²SCAN's static permittivity and its slope in the strain. Their dipoles take the band edge's own slope, in place of the program's estimated offset.", "known_error": "Against measurements, and as a share of their mean size, HSE06 missed the volumes of 12 dopants in Si, Ge, GaAs and diamond by 20% on average, the pressure shifts of 16 levels in Si, Ge, GaAs and InP by 19%, and the traceless dipoles of 6 defects in Si and diamond by 26%, with every clear sign right. Most of those levels' shifts are largely the band's own. No other host was checked, and so no oxide or nitride.", "definitions": "Strain and stress are positive in tension. The conventional cell's a lies along x and its b in the plane of x and y, and tensors are listed as xx, yy, zz, yz, xz and xy. The elastic dipole is minus the formation energy's slope in the strain, with the atoms' chemical potentials fixed. The relaxation volume is that energy's slope in the pressure, where 1 Å³ is 6.24 meV/GPa. It's the crystal's change of volume at a fixed number of sites. An atom's listed neighbours are only its nearest, and may leave out bonds that are over about a tenth longer. A charged defect's values depend on where its electrons go, and have the Fermi level tied to the valence band's top unless they name the conduction band. Where a strain splits either edge, dipoles and slopes take its mean, while the series takes the highest valence state and the lowest conduction one. Under biaxial strain the crystal is a film on the named plane with a free face, and under uniaxial stress a bar along the named direction with free sides, both by linear elasticity. Slopes are for the printed orientation under each equivalent plane or direction. The series takes at each sign the one that lowers the energy most, as if the defect could turn. Each charge is oriented and turned by itself, so the difference of two charges' printed slopes needn't be a level's.", "notes": ["At the charge -2: In the search this pair lay above its separated parts at every Fermi level, so it isn't bound, and would last only while they can't move."], "host_crystal": {"space_group": "Fd-3m", "a_b_c_Å": {"HSE06": [3.545, 3.545, 3.545], "DD-r²SCAN": [3.546, 3.546, 3.546], "r²SCAN": [3.56, 3.56, 3.56]}, "volume_per_atom_Å3": {"HSE06": 5.57, "DD-r²SCAN": 5.57, "r²SCAN": 5.64}, "bulk_modulus_GPa": {"HSE06": 471, "DD-r²SCAN": 471, "r²SCAN": 451}, "elastic_constants_in_HSE06_GPa": {"C11": 1138, "C12": 137, "C44": 609}, "band_gap_eV": {"HSE06": 5.33, "DD-r²SCAN": 5.62, "r²SCAN": 4.36}, "gap_under_pressure_meV_per_GPa": {"HSE06": 5.3, "DD-r²SCAN": 5.4, "r²SCAN": 5.1, "G₀W₀": 6.2}, "dipole_to_add_per_unit_charge_for_the_conduction_band_in_HSE06_eV": [2.5, 2.5, 2.5, 0.0, 0.0, 0.0]}, "states": [{"charge": 0, "net_spin_μB": 0, "structure_in_HSE06": {"point_group_within_0.04_Å": "3m", "in_words": "One Si has 3 C at 1.80 Å and 1 Be at 1.95 Å, and lies 0.39 Å from a site of C, which in the perfect crystal has 4 neighbours at a mean 1.53 Å. One Be lies between the sites, with 3 C at 1.62 Å, 3 C at 1.93 Å and 1 Si at 1.95 Å. A site of C, which in the perfect crystal has 4 neighbours at a mean 1.53 Å, is empty, with 1 Si at 1.14 Å and 3 C at 1.64 Å from its middle.", "nearest_atoms_Å": ["Si -0.59 0.59 -0.59", "Be 0.53 -0.53 0.53", "C 0.97 -0.97 -0.96", "C -0.96 -0.97 0.97", "C 0.97 0.96 0.97", "C 0.18 1.75 -1.75", "C -1.75 -0.18 -1.75", "C -1.75 1.75 0.18", "C 1.85 -1.85 0.04", "C 0.04 -1.85 1.85", "C 1.85 -0.04 1.85"]}, "Bader_charges_and_volumes_in_HSE06": "Si +2.88 e and 3.5 Å³; Be +1.64 e and 1.2 Å³", "elastic_dipole_eV": {"HSE06": [25.1, 25.1, 25.1, 12.6, -12.6, 12.6], "DD-r²SCAN": [25.4, 25.4, 25.4, 12.8, -12.8, 12.8], "r²SCAN": [25.1, 25.1, 25.1, 12.2, -12.2, 12.2]}, "relaxation_volume_Å3": {"HSE06": 8.6, "DD-r²SCAN": 8.6, "r²SCAN": 8.9}, "slopes_of_the_formation_energy": {"meV_per_%_of_biaxial_strain": {"(0 0 1), (0 1 0), (1 0 0)": {"HSE06": -442, "DD-r²SCAN": -451, "r²SCAN": -448}}, "meV_per_%_of_strain_under_uniaxial_stress": {"[1 1 0], [1 0 -1], [0 1 1]": {"HSE06": -346, "DD-r²SCAN": -352, "r²SCAN": -345}, "[1 -1 0], [1 0 1], [0 1 -1]": {"HSE06": -91, "DD-r²SCAN": -94, "r²SCAN": -97}}}}, {"charge": -1, "net_spin_μB": 1, "structure_in_HSE06": {"point_group_within_0.04_Å": "3m", "in_words": "One Si has 3 C at 1.75 Å and 1 Be at 1.85 Å, and lies 0.15 Å from a site of C, which in the perfect crystal has 4 neighbours at a mean 1.53 Å. One Be has 3 C at 1.60 Å and 1 Si at 1.85 Å, and lies 0.47 Å from a site of C, which in the perfect crystal has 4 neighbours at a mean 1.53 Å. The largest moments, in μB, are 0.27 on Si and 0.12 on Be.", "nearest_atoms_Å": ["Si -0.54 0.54 -0.54", "Be 0.54 -0.54 0.54", "C 1.22 -1.22 -0.73", "C -0.73 -1.22 1.22", "C 1.22 0.73 1.22", "C 0.38 1.59 -1.59", "C -1.59 -0.38 -1.59", "C -1.59 1.59 0.38"]}, "Bader_charges_and_volumes_in_HSE06": "Si +2.17 e and 5.3 Å³; Be +1.56 e and 1.4 Å³", "elastic_dipole_eV": {"HSE06": [33.0, 33.0, 33.0, 6.8, -6.8, 6.8], "DD-r²SCAN": [33.4, 33.4, 33.4, 6.9, -6.9, 6.9], "r²SCAN": [32.5, 32.5, 32.5, 6.7, -6.7, 6.7]}, "relaxation_volume_Å3": {"HSE06": 11.2, "DD-r²SCAN": 11.4, "r²SCAN": 11.5}, "relaxation_volume_with_the_Fermi_level_at_the_conduction_band_Å3": {"HSE06": 10.4, "DD-r²SCAN": 10.5, "r²SCAN": 10.7}, "slopes_of_the_formation_energy": {"meV_per_%_of_biaxial_strain": {"(0 0 1), (0 1 0), (1 0 0)": {"HSE06": -580, "DD-r²SCAN": -594, "r²SCAN": -579}}, "meV_per_%_of_strain_under_uniaxial_stress": {"[1 1 0], [1 0 -1], [0 1 1]": {"HSE06": -356, "DD-r²SCAN": -363, "r²SCAN": -353}, "[1 -1 0], [1 0 1], [0 1 -1]": {"HSE06": -218, "DD-r²SCAN": -225, "r²SCAN": -218}}}}, {"charge": -2, "net_spin_μB": 0, "structure_in_HSE06": {"point_group_within_0.04_Å": "3m", "in_words": "One Si has 3 C at 1.74 Å and 1 Be at 1.78 Å, and lies on a site of C, which in the perfect crystal has 4 neighbours at a mean 1.53 Å. One Be has 3 C at 1.60 Å and 1 Si at 1.78 Å, and lies 0.31 Å from a site of C, which in the perfect crystal has 4 neighbours at a mean 1.53 Å.", "nearest_atoms_Å": ["Si -0.52 0.52 -0.52", "Be 0.52 -0.52 0.52", "C 1.31 -1.31 -0.62", "C -0.62 -1.31 1.31", "C 1.31 0.62 1.31", "C 0.42 1.55 -1.55", "C -1.55 -0.42 -1.55", "C -1.55 1.55 0.42"]}, "Bader_charges_and_volumes_in_HSE06": "Si +1.72 e and 6.3 Å³; Be +1.52 e and 1.4 Å³", "elastic_dipole_eV": {"HSE06": [36.7, 36.7, 36.7, 0.9, -0.9, 0.9], "DD-r²SCAN": [37.1, 37.1, 37.1, 0.9, -0.9, 0.9], "r²SCAN": [36.0, 36.0, 36.0, 1.0, -1.0, 1.0]}, "relaxation_volume_Å3": {"HSE06": 12.5, "DD-r²SCAN": 12.6, "r²SCAN": 12.8}, "relaxation_volume_with_the_Fermi_level_at_the_conduction_band_Å3": {"HSE06": 10.8, "DD-r²SCAN": 10.9, "r²SCAN": 11.1}, "slopes_of_the_formation_energy": {"meV_per_%_of_biaxial_strain": {"(0 0 1), (0 1 0), (1 0 0)": {"HSE06": -645, "DD-r²SCAN": -660, "r²SCAN": -642}}, "meV_per_%_of_strain_under_uniaxial_stress": {"[1 1 0], [1 0 -1], [0 1 1]": {"HSE06": -328, "DD-r²SCAN": -335, "r²SCAN": -327}, "[1 -1 0], [1 0 1], [0 1 -1]": {"HSE06": -311, "DD-r²SCAN": -318, "r²SCAN": -307}}}}], "levels": [{"transition": "(0/-1)", "above_the_valence_band_eV": {"HSE06": 3.88, "DD-r²SCAN": 3.95, "r²SCAN": 3.25}, "growth_of_its_distance_from_the_valence_band_meV_per_GPa": {"HSE06": 17, "DD-r²SCAN": 17, "r²SCAN": 16}, "growth_of_its_distance_from_the_conduction_band_meV_per_GPa": {"HSE06": -11, "DD-r²SCAN": -12, "r²SCAN": -11}}, {"transition": "(-1/-2)", "above_the_valence_band_eV": {"HSE06": 4.46, "DD-r²SCAN": 4.63, "r²SCAN": 3.93}, "growth_of_its_distance_from_the_valence_band_meV_per_GPa": {"HSE06": 8, "DD-r²SCAN": 8, "r²SCAN": 8}, "growth_of_its_distance_from_the_conduction_band_meV_per_GPa": {"HSE06": -3, "DD-r²SCAN": -2, "r²SCAN": -3}}], "agreement_of_the_methods": "Each of the defect's volumes and slopes has 3 methods. Of the 17 that aren't close to zero, they agree on every sign, and their range is a median 3% of the largest size. They agree on the order of the charges' volumes.", "series_in_HSE06": {"hydrostatic_pressure": {"volume_change_%": [-1.5, 0.0, 1.5], "pressure_GPa": [7.27, 0.0, -6.85], "band_gap_eV": [5.365, 5.327, 5.29], "charge_0": {"change_in_formation_energy_meV": [378, 0, -376], "mean_distance_from_Si_to_its_3_nearest_C_Å": [1.798, 1.803, 1.807], "mean_distance_from_Be_to_its_3_nearest_C_Å": [1.611, 1.617, 1.624]}, "charge_-1": {"change_in_formation_energy_meV": [498, 0, -493], "mean_distance_from_Si_to_its_3_nearest_C_Å": [1.744, 1.75, 1.756], "mean_distance_from_Be_to_its_3_nearest_C_Å": [1.589, 1.597, 1.605]}, "charge_-2": {"change_in_formation_energy_meV": [555, 0, -548], "mean_distance_from_Si_to_its_3_nearest_C_Å": [1.734, 1.741, 1.748], "mean_distance_from_Be_to_its_3_nearest_C_Å": [1.596, 1.604, 1.613]}, "(0/-1)_above_the_valence_band_eV": [3.996, 3.875, 3.759], "(-1/-2)_above_the_valence_band_eV": [4.521, 4.464, 4.409]}, "biaxial_strain_on_(0 0 1)_unless_another_is_named": {"strain_%": [-2.0, -1.0, 0.0, 1.0, 2.0], "stress_GPa": [-26.75, -12.89, 0.0, 11.97, 23.08], "volume_change_per_unit_strain": 1.76, "band_gap_eV": [5.068, 5.2, 5.327, 4.951, 4.59], "rise_of_the_valence_top_beyond_its_mean_slope_meV": [146, 69, 0, 130, 254], "what_spin–orbit_coupling_would_add_to_that_rise_meV": [0, 0, 0, -5, -5], "charge_0": {"change_in_formation_energy_meV": [852, 434, 0, -451, -919], "mean_distance_from_Si_to_its_3_nearest_C_Å": [1.791, 1.797, 1.803, 1.808, 1.812], "mean_distance_from_Be_to_its_3_nearest_C_Å": [1.603, 1.61, 1.617, 1.625, 1.632]}, "charge_-1": {"change_in_formation_energy_meV": [998, 507, 0, -715, -1431], "mean_distance_from_Si_to_its_3_nearest_C_Å": [1.736, 1.743, 1.75, 1.757, 1.764], "mean_distance_from_Be_to_its_3_nearest_C_Å": [1.578, 1.587, 1.597, 1.607, 1.617]}, "charge_-2": {"change_in_formation_energy_meV": [1008, 509, 0, -905, -1795], "mean_distance_from_Si_to_its_3_nearest_C_Å": [1.724, 1.732, 1.741, 1.749, 1.757], "mean_distance_from_Be_to_its_3_nearest_C_Å": [1.584, 1.594, 1.604, 1.615, 1.626]}, "(0/-1)_above_the_valence_band_eV": [4.021, 3.949, 3.875, 3.611, 3.364], "(-1/-2)_above_the_valence_band_eV": [4.474, 4.467, 4.464, 4.274, 4.1]}, "uniaxial_stress_along_[1 1 0]_unless_another_is_named": {"strain_%": [-1.0, 0.0, 1.0], "stress_GPa": [-12.67, 0.0, 11.93], "volume_change_per_unit_strain": 0.87, "band_gap_eV": [5.246, 5.327, 5.129], "rise_of_the_valence_top_beyond_its_mean_slope_meV": [52, 0, 63], "what_spin–orbit_coupling_would_add_to_that_rise_meV": [-4, 0, -4], "charge_0": {"direction": ["[1 -1 0]", null, "[1 1 0]"], "change_in_formation_energy_meV": [80, 0, -344], "mean_distance_from_Si_to_its_3_nearest_C_Å": [1.801, 1.803, 1.807], "mean_distance_from_Be_to_its_3_nearest_C_Å": [1.617, 1.617, 1.624]}, "charge_-1": {"direction": ["[1 -1 0]", null, "[1 1 0]"], "change_in_formation_energy_meV": [159, 0, -418], "mean_distance_from_Si_to_its_3_nearest_C_Å": [1.748, 1.75, 1.755], "mean_distance_from_Be_to_its_3_nearest_C_Å": [1.595, 1.597, 1.604]}, "charge_-2": {"direction": ["[1 -1 0]", null, "[1 1 0]"], "change_in_formation_energy_meV": [206, 0, -455], "mean_distance_from_Si_to_its_3_nearest_C_Å": [1.738, 1.741, 1.746], "mean_distance_from_Be_to_its_3_nearest_C_Å": [1.601, 1.604, 1.612]}, "(0/-1)_above_the_valence_band_eV": [3.954, 3.875, 3.801], "(-1/-2)_above_the_valence_band_eV": [4.511, 4.464, 4.428]}}, "run_times": ["HSE06 relaxation and search for lower states of the perfect supercell, in the DFT code (256 atoms): 571 s on 8 vCPUs (AMD EPYC).", "HSE06 relaxation and search for lower states, in the DFT code, 3 runs (256 atoms): 22 to 35 s each on one H100.", "HSE06 relaxations and searches for lower states under strain of the perfect supercell, in the DFT code, 2 runs (256 atoms): 35 to 40 s each on one H200.", "HSE06 relaxations and searches for lower states under strain of the perfect supercell, in the DFT code, 2 runs (256 atoms): 37 to 60 s each on one H100.", "HSE06 relaxations and searches for lower states under strain, in the DFT code, 3 runs (256 atoms): 128 to 137 s each on one H100.", "r²SCAN relaxation and search for lower states of the perfect supercell, in the DFT code (256 atoms): 114 s on 8 vCPUs (AMD EPYC).", "r²SCAN relaxation, in the DFT code, 2 runs (256 atoms): 99 to 101 s each on 8 vCPUs (AMD EPYC 9755).", "DD-r²SCAN relaxation and search for lower states of the perfect supercell, in the DFT code (256 atoms): 37 s on one H200.", "DD-r²SCAN relaxation and search for lower states, in the DFT code, 3 runs (256 atoms): 32 s each on one H100.", "r²SCAN relaxation and search for lower states, in the DFT code, 3 runs (256 atoms): 142 to 250 s each on 8 vCPUs (AMD EPYC 9755)."]}